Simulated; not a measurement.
{"what": "One Ar atom of 75 eV hits fluorinated monoclinic HfO₂(-111), with 18.3 F per nm², along the normal, as an ion from a plasma would", "aimed_at": "a point 0.1 Å from the highest Hf atom", "series": "Other records change one of the energy, the projectile, the angle, the aim and the surface.", "method": "Born–Oppenheimer dynamics on r²SCAN forces from plane-wave PAW DFT in VASP, at a cutoff of 400 eV, with the PAW files F_GW_new, Hf_sv_GW, O_GW_new and Ar_GW, the Γ point, Gaussian smearing of 0.08 eV and no dipole correction. Our script moved the atoms by velocity Verlet, with a varying time step. The slab was relaxed in r²SCAN, to forces of 0.04 eV/Å, and starts at rest, with no thermal or zero-point motion. The Ar arrives as a neutral atom with 75 eV far from the surface, and stands for an ion that has been neutralised on its way in. The atoms at the slab's back are on weak springs, with friction and a mass of at least 16 daltons, so that they take up the shock as a deep solid would. Atoms over 4.6 Å to the side of the first contact have a weaker friction, which takes up what would have spread sideways, unless the projectile has touched them or they're off their sites. Spin-polarised states are tried as atoms come loose. They're also tried every 70 steps while a bond is broken. From 339 fs on, up to 32 more trials come every four steps while a recoil of B, C, N, O, S, Se, Mo or W that has been torn from its bonds has no moment, or has come back with a high spin (when a lower one is tried), and up to 20 of them every ten steps while a bond is broken and there's no spin. A torn recoil counts as loose. If a trial's state is lower, and the atom or group that gains the moment is loose, that gets the difference back as motion, having been pulled back by too high a state. Otherwise the difference is lost. Whatever comes clear of the slab is taken out of the cell, and its energy is corrected for the rest of its way by calculating it and the slab apart. The run ends 60 fs after the last atom had 1 eV or was on its way out, or at a limit of time or steps. It goes on for up to 510 fs after the hardest collision while a halogen, or a projectile heavier than He, is driven in and most of the energy is potential, since it may then rebound. If a bond has changed, an atom other than H is over 2 Å from its place, or the slab has gained or lost an atom, it's then relaxed with its back held, which is a sudden quench.", "surface": "The slab was cut from the bulk crystal, with 3 trilayers, of which the lowest is held. Some of the top layer's O were each exchanged for two F, at places that were sought with the learned potential PET-MAD and ranked in r²SCAN+rVV10. That layer is an oxyfluoride, with about a quarter of the F below the surface. Its back has the same ending, which is held too. The cell is Hf₃₆O₄₈F₄₈, over 131 Å², and 10.8 Å thick. Here only 45 atoms count as its back, and the rest are free.", "known_errors": "This is one trajectory, and no yield or mean. The first collision changes smoothly with the aim and the energy, but what leaves and what damage stays can change wholly with a shift of a few tenths of an Å, as a real surface's vibrations would bring. The surface is undamaged, where one under a plasma is soon disordered. The electrons stay in their ground state, so an ion's neutralisation energy and any heating of the electrons are left out. Along the part of its path that lies no more than 1 Å outside the slab, Lindhard and Scharff's formula puts the projectile's loss to them at 3.4 eV (5% of its energy), which is only a rough guide for so slow an atom, and ignores the slab's gap, which should lessen it. The usual cells' sizes and frictions were tested with the learned potential NEP89 and a ZBL repulsion, on 780 impacts of Ar at 25 to 75 eV on 13 surfaces, against cells of about 800 to 1,500 atoms, which for the amorphous ones were wider but no deeper. The projectile's fate was the same in 97%, and the energy that it kept differed by a mean 0.4% of the impact's. Where either cell lost an atom off its top, both lost as many in about 70%. The counts of broken bonds differed by 28% of their mean. This sort of impact hasn't been checked against measurements.", "depths": "Depths count down from the host's top, which is the highest atom of its own elements in the slab at rest, outside any loose molecule, and are negative above that. Bonds are judged by distance.", "first_atoms_near_the_line_of_flight_in_r²SCAN": [{"atom": "F", "depth_Å": -1.78, "off_the_line_by_Å": 0.54, "bonded_to": "1 Hf", "its_shortest_bond_Å": 1.88, "Bader_charge_e": -0.63}, {"atom": "Hf", "depth_Å": 0.0, "off_the_line_by_Å": 0.1, "bonded_to": "3 O and 5 F", "its_shortest_bond_Å": 1.88, "Bader_charge_e": 2.75}, {"atom": "F", "depth_Å": 0.72, "off_the_line_by_Å": 1.97, "bonded_to": "3 Hf", "its_shortest_bond_Å": 2.18, "Bader_charge_e": -0.79}, {"atom": "O", "depth_Å": 1.71, "off_the_line_by_Å": 1.31, "bonded_to": "3 Hf", "its_shortest_bond_Å": 2.05, "Bader_charge_e": -1.29}], "outcome_in_r²SCAN": "The Ar is reflected, and keeps 17.08 eV (22.8% of its energy). Knocked off the top: F. Once relaxed, atoms of the slab that have moved by over 1 Å: 4 F (the deepest began 0.7 Å beneath the host's top), of which 2 took a like atom's place. The furthest move is 2.60 Å. Bonds between its remaining atoms that are broken: 5 Hf–F and 2 Hf–O. New ones: 6 Hf–F and 1 Hf–O (2.08 to 2.47 Å).", "the_trajectory_in_r²SCAN": {"fs": 525, "steps": 249, "the_projectile's_greatest_depth_Å": -1.37, "its_closest_approaches_Å": {"F": 1.24, "Hf": 1.67, "O": 1.85}, "falls_to_a_lower_electronic_state": ["0.15 eV at 55 fs, of which 0.06 went back into motion"], "what_came_clear": [{"what": "F", "through": "the top", "clear_after_fs": 85, "from_depths_Å": [-1.0], "kinetic_energy_far_away_eV": 12.35, "degrees_from_the_normal": 51, "cost_of_the_rest_of_its_way_when_taken_out_eV": 0.38}, {"what": "Ar", "through": "the top", "clear_after_fs": 114, "kinetic_energy_far_away_eV": 17.08, "degrees_from_the_normal": 58, "turned_by_degrees": 122, "cost_of_the_rest_of_its_way_when_taken_out_eV": 0.01}], "greatest_kinetic_energy_of_one_of_the_slab's_atoms_eV": {"O": {"in_the_trajectory": 3.27, "from_a_head-on_collision_of_two_free_atoms": 61.26}, "Hf": {"in_the_trajectory": 8.71, "from_a_head-on_collision_of_two_free_atoms": 44.83}, "F": {"in_the_trajectory": 36.66, "from_a_head-on_collision_of_two_free_atoms": 65.53}}, "where_the_energy_is_at_the_end_eV": {"the_motion_of_all_that_left": 29.43, "the_motion_of_all_that_stayed": 6.95, "potential_energy": 16.96, "taken_up_by_friction": 22.09, "lost_in_changes_of_electronic_state": 0.09, "lost_by_the_total's_error": -0.52}, "some_steps": {"columns": ["fs", "the projectile's depth, Å", "its kinetic energy, eV", "its nearest atom, Å", "the slab's kinetic energy, eV", "the potential energy, eV"], "rows": [[0.7, -4.95, 75.01, "F 3.22", 0.0, 0.0], [4.1, -4.3, 74.85, "F 2.58", 0.0, 0.14], [7.5, -3.65, 72.95, "F 1.96", 0.03, 1.99], [11.1, -3.01, 60.52, "F 1.42", 1.52, 12.95], [13.5, -2.63, 45.13, "F 1.24", 7.6, 22.4], [15.3, -2.38, 36.06, "F 1.27", 16.11, 22.92], [20.7, -1.79, 24.91, "Hf 1.86", 37.59, 12.39], [27.9, -1.39, 13.32, "Hf 1.73", 31.91, 29.75], [50.5, -2.04, 16.76, "F 2.37", 35.9, 22.16], [70.8, -2.98, 17.06, "F 2.90", 32.47, 24.88], [92.3, -4.0, 17.05, "F 2.82", 18.82, 25.26], [113.7, -5.05, 17.1, "F 3.67", 14.28, 28.31], [154.3, null, null, null, 13.61, 26.27], [488.7, null, null, null, 7.71, 17.2]]}}, "the_hardest_collision": {"about": "The step with the greatest force on the projectile, before anything had left. Its potential energy counts from the slab at rest and the projectile far away, and is a single point in each method on r²SCAN's structures.", "fs": 13.5, "depth_Å": -2.63, "nearest_atom": "F", "distance_Å": 1.24, "r²SCAN_force_eV_per_Å": 53.4, "the_projectile's_kinetic_energy_eV": 45.13, "potential_energy_eV": {"r²SCAN": 22.4, "r²SCAN+rVV10": 22.23, "PBEsol": 21.35, "RPBE": 22.68}, "the_methods'_spread": "1.33 eV, which is 2% of the impact's energy", "potential_energy_in_tests_eV": {"r²SCAN with more k-points": 22.39}}, "afterwards": {"about": "The slab was relaxed in r²SCAN to forces of 0.06 eV/Å, which can leave a few tenths of an eV of strain. The lasting energy is that of this slab, and of each atom or group that was taken out, relaxed and at rest, over the untouched slab's and the free projectile's. The other methods' are single points on r²SCAN's structures.", "lasting_energy_eV (negative is downhill)": {"r²SCAN": 7.66, "r²SCAN+rVV10": 7.77, "PBEsol": 7.79, "RPBE": 6.93}, "methods_on_its_sign": "they agree", "starting_places_with_no_like_atom_within_1_Å": "3 F", "net_moment_before_and_after_μB": [0.0, 1.0], "the_furthest_moves_of_over_1_Å": ["F from -1.04 2.16 0.33 to 0.76 3.63 1.51", "F from 0.24 0.48 1.78 to -0.75 1.93 0.16", "F from 3.10 1.10 1.19 to 1.63 1.75 -0.04", "F from 1.21 1.55 -0.72 to 1.22 0.64 -2.23"]}, "starting_structure": {"about": "36 atoms at and beneath the first contact, relaxed in r²SCAN. All places are in Cartesian Å, with x and y from the aim, and z from the host's top. The line of flight crosses x = y = 0 at z = 0.00.", "cell": [[11.87, 0.0, 0.0], [-4.945, 11.033, 0.0], [0.0, 0.0, 24.8]], "r²SCAN_gap_on_these_k-points_eV": 5.22, "atoms": ["F 0.24 0.48 1.78", "F 3.10 1.10 1.19", "F -3.17 -2.58 1.19", "F 1.48 3.19 0.96", "F 0.81 -4.17 0.96", "F -2.21 0.02 0.89", "F 1.67 -1.21 0.64", "F -3.94 2.47 0.64", "F -1.04 2.16 0.33", "Hf -0.09 -0.03 0.00", "O -0.93 -1.87 -0.09", "Hf -3.02 -1.43 -0.29", "Hf 3.25 2.25 -0.29", "Hf 0.15 3.62 -0.48", "Hf -0.51 -3.74 -0.48", "F 1.21 1.55 -0.72", "Hf 2.80 -1.57 -0.98", "Hf -2.80 2.10 -0.98", "F 1.49 -3.29 -1.08", "F -4.12 0.39 -1.08", "F 2.15 4.07 -1.09", "O 3.69 0.29 -1.21", "O -2.58 -3.39 -1.21", "O -1.92 3.96 -1.21", "O -1.66 0.37 -1.43", "O 1.05 -0.79 -1.71", "O 0.15 3.21 -2.42", "O -3.30 -1.43 -2.73", "O 2.96 2.24 -2.73", "O -2.52 2.19 -3.08", "O 3.09 -1.49 -3.08", "O -0.92 -1.66 -3.54", "Hf -2.02 0.13 -3.55", "Hf 1.03 -1.03 -3.77", "O -0.07 0.76 -3.78", "Hf 1.22 2.31 -3.97"]}, "run_times": ["r²SCAN relaxation in VASP (132 atoms): 1,731 s on 32 vCPUs (AMD EPYC).", "single points of a free atom or molecule in VASP, in several spin states (r²SCAN), 2 runs (1 atoms): 32 to 80 s each on 16 vCPUs (AMD EPYC).", "a leg of a r²SCAN trajectory in VASP, 14 runs (133 atoms): 3,199 to 11,370 s each on 32 vCPUs (AMD EPYC, Intel Xeon).", "single points in VASP (r²SCAN, r²SCAN+rVV10, PBEsol, RPBE), 3 runs (131 to 133 atoms): 383 to 1,371 s each on 32 vCPUs (AMD EPYC).", "single points of a free atom or molecule in VASP, in several spin states (r²SCAN, r²SCAN+rVV10, PBEsol, RPBE), 2 runs (1 atoms): 54 to 267 s each on 16 vCPUs (AMD EPYC).", "r²SCAN relaxation in VASP, after an impact (131 atoms): 8,226 s on 32 vCPUs (AMD EPYC).", "r²SCAN single point in VASP, with Bader's charges by critic2 (132 atoms): 262 s on 32 vCPUs (AMD EPYC).", "single point in VASP (r²SCAN), 2 runs (132 to 133 atoms): 633 to 2,462 s each on 32 vCPUs (AMD EPYC)."]}